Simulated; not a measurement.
{"formula": "Hf6ZnAl", "space_group": "P4/mmm", "property": "plasma frequency and Fermi velocity", "method": {"name": "r²SCAN", "program": "The DFT code and BoltzTraP2 26.3.1", "known_error": "In our tests on 28 metals, its plasma frequencies missed the measured ones by 13% in the median and were mostly too high, most of all in the magnets Fe and FeSn, at 1.7 and 2.6 times the measured."}, "notes": ["BoltzTraP2 interpolated the bands from 312 irreducible k-points. The sums over the Fermi surface are at 300 K, without spin–orbit coupling. The plasma frequency is Drude's, unscreened. All electrons are taken to have one mean free path λ, which isn't calculated. Correlations that make electrons heavier are left out."], "values": {"plasma_frequency_eV": 3.1, "rms_fermi_velocity_1e5_m_per_s": 2.81, "resistivity_times_mean_free_path_1e-16_ohm_m2": 16.0, "lowest_plasma_frequency_eV": 3.09, "highest_plasma_frequency_eV": 3.13, "resistivity_times_mean_free_path_along_best_axis_1e-16_ohm_m2": 15.9, "resistivity_times_mean_free_path_along_worst_axis_1e-16_ohm_m2": 16.1}, "structure": {"cell": {"a": 4.306, "c": 8.599}, "sites": [["Hf", "1a", 0, 0, 0], ["Hf", "1b", 0, 0, 0.5], ["Hf", "4i", 0, 0.5, 0.2495], ["Zn", "1c", 0.5, 0.5, 0], ["Al", "1d", 0.5, 0.5, 0.5]], "relaxed_in": "r²SCAN", "starting_structure": "a guess, made by putting other elements into a known structure and scaling its cell"}, "ground_state": {"method": "r²SCAN", "program": "dft", "energy_above_hull_meV_per_atom": 45, "magnetic_order": "none"}, "notes_on_the_results": {"notes": ["The plasma frequency is 3.09 eV in the ab plane and 3.13 along c, with a root mean square of 3.10. On their own k-mesh, these sums have 0.93 states per eV and atom at the Fermi level.", "The resistivity times λ is 15.9 × 10⁻¹⁶ Ω m² in the ab plane and 16.1 along c, with a harmonic mean of 16.0."]}, "run_times": {"this_property": ["r²SCAN single point with band energies, 2 runs (8 atoms, 294 k-points): 27 s (bands at 60 k-points) and 38 s (bands at 135 k-points) on 4 vCPUs.", "r²SCAN single point with band energies, 3 runs (8 atoms, 294 k-points): from 9 s to 24 s (both of those: bands at 320 k-points) on 16 vCPUs, summing to 46 s.", "BoltzTraP2, band interpolation and Boltzmann transport, 3 runs (8 atoms, 6 bands): from 4 s (60 irreducible k-points) to 4 s (312 irreducible k-points) on 4 vCPUs (AMD EPYC), summing to 12 s.", "Together these used 17 vCPU-minutes."]}}